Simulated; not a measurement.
{"formula": "La5Pd2O12", "space_group": "C2/m", "property": "orbital make-up of the electronic states", "method": {"name": "r²SCAN, with Löwdin's projections of the states", "program": "our DFT code", "known_error": "In our tests on 61 crystals, our DFT code and VASP agreed within 0.05 eV on a centre and 1 point on a share nine times in ten, but another choice of orbitals often changes a share by 10 to 60% of itself, and typically moves a centre by 0.1 eV, or by 0.3 for an early metal's d and 0.7 for a metal's p."}, "notes": ["Our DFT code projects the states on free atoms' orbitals, made orthogonal by Löwdin's method, and our own script averages over energy, so counts and shares are approximate.", "A shell's centre is the mean energy of the middle 80% of its filled states, over all its element's atoms, and its marks are the means around their 10% and 90% points. Its count includes its share of the bonds, so a formally empty shell has one too.", "What a shell has below the lowest energy that is counted, as in the 2s bands of N, O and F, is left out, so its count can be short.", "Energies are from the Fermi level, and states are counted down to −12 eV. A shell may have gaps between its marks, so its centre is a mean and needn't be a level. Weight in a distant band can pull a mark far out, and the centre too.", "Densities of states are of both spins, and are converged to about 5%, except beside narrow peaks and in dips. Those at the Fermi level are averaged over about 0.1 eV, so beside a steep edge they take in its tail.", "The rest of the states lies in shells that aren't named, such as most elements' outer s, or in no orbital, as between the atoms. Most metals' empty p shells aren't projected on, so their neighbours' counts and shares take in part of that weight.", "The d shell of La is wide enough to take in part of the neighbours' states, so its weight in the filled states and at the Fermi level can be too high.", "The f shell of La is empty in the free atom, so its count is mixed in from other states, and its weight in the filled states and at the Fermi level depends much on the projection.", "The remaining notes are on the crystal's structure and ground state.", "Without a U, r²SCAN can turn an insulating oxide or halide with moments into a metal.", "r²SCAN can give a metal moments that are too large, or that the real one lacks, and can choose the wrong order."], "structure": {"cell": {"a": 12.972, "b": 6.096, "c": 7.704, "beta": 107.12}, "sites": [["La", "2a", 0, 0, 0], ["La", "4i", 0.305, 0, 0.6628], ["La", "4i", 0.3068, 0, 0.1433], ["Pd", "4h", 0, 0.2457, 0.5], ["O", "4i", 0.0001, 0, 0.669], ["O", "4i", 0.499, 0, 0.6701], ["O", "8j", 0.1536, 0.2477, 0.0773], ["O", "8j", 0.1599, 0.261, 0.5794]], "relaxed_in": "r²SCAN", "starting_structure": "a guess, made by putting other elements into another crystal's structure, and relaxing or resizing it with learned potentials"}, "values": {"filled_shells": {"La 5d": {"electrons_per_atom": 1.1, "centre_eV": -2.03, "lower_mark_eV": -4.2, "upper_mark_eV": -0.8}, "La 4f": {"electrons_per_atom": 0.2, "centre_eV": -1.18, "lower_mark_eV": -2.9, "upper_mark_eV": -0.4}, "Pd 4d": {"electrons_per_atom": 7.8, "centre_eV": -4.02, "lower_mark_eV": -5.9, "upper_mark_eV": -0.7}, "O 2p": {"electrons_per_atom": 4.7, "centre_eV": -1.9, "lower_mark_eV": -4.8, "upper_mark_eV": -0.5}}, "states_at_the_fermi_level_per_eV_per_atom": 0.38, "mean_states_per_eV_per_atom_in_ranges_from_the_fermi_level": {"−1.5 to 0 eV": 1.11, "−0.3 to 0 eV": 0.62, "0 to 0.3 eV": 0.17, "0 to 1.5 eV": 0.034}, "shares_at_the_fermi_level_percent": {"O 2p": 68, "Pd 4d": 24, "La 5d": 3, "La 4f": 1, "the rest": 4}, "states_at_the_fermi_level_per_eV_per_atom_of_its_element": {"La 5d": 0.038, "La 4f": 0.021, "Pd 4d": 0.89, "O 2p": 0.41}}, "ground_state": {"method": "r²SCAN", "program": "our DFT code", "energy_above_hull_meV_per_atom": 0, "magnetic_order": "ferromagnetic"}, "notes_on_the_results": {"notes": ["Within 1.5 eV of the Fermi level the density of states, per eV and atom and averaged over about 0.1 eV, is highest (1.62) at −0.70 eV. It stays above half of that from −2.53 to −0.28 eV, which reaches beyond those 1.5 eV. Unaveraged, it is under 0.002, as in a gap or a very light band, from about +0.22 to +1.57 eV."]}, "run_times": {"this_property": ["Our DFT code, r²SCAN single point with density of states (19 atoms, 245 k-points, 1,296-point k-mesh for the density of states, spin-polarised): 2.8 min on 16 vCPUs (AMD EPYC)."]}}